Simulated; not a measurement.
{"formula": "Mg5Rh6Te", "space_group": "Cmmm", "property": "orbital make-up of the electronic states", "method": {"name": "r²SCAN, with Löwdin's projections of the states", "program": "our DFT code", "known_error": "In our tests on 61 crystals, our DFT code and VASP agreed within 0.05 eV on a centre and 1 point on a share nine times in ten, but another choice of orbitals often changes a share by 10 to 60% of itself, and typically moves a centre by 0.1 eV, or by 0.3 for an early metal's d and 0.7 for a metal's p."}, "notes": ["Our DFT code projects the states on free atoms' orbitals, made orthogonal by Löwdin's method, and our own script averages over energy, so counts and shares are approximate.", "A shell's centre is the mean energy of the middle 80% of its filled states, over all its element's atoms, and its marks are the means around their 10% and 90% points. Its count includes its share of the bonds, so a formally empty shell has one too.", "Energies are from the Fermi level, and states are counted down to −12 eV, or −17 for Te 5s and Te 5p. A shell may have gaps between its marks, so its centre is a mean and needn't be a level. Weight in a distant band can pull a mark far out, and the centre too.", "Densities of states are of both spins, and are converged to about 5%, except beside narrow peaks and in dips. Those at the Fermi level are averaged over about 0.1 eV, so beside a steep edge they take in its tail.", "The rest of the states lies in shells that aren't named, such as most elements' outer s, or in no orbital, as between the atoms. Most metals' empty p shells aren't projected on, so their neighbours' counts and shares take in part of that weight.", "These states are calculated without spin–orbit coupling, which would split Te 5p."], "values": {"filled_shells": {"Rh 4d": {"electrons_per_atom": 8.8, "centre_eV": -2.25, "lower_mark_eV": -4.0, "upper_mark_eV": -1.0}, "Te 5s": {"electrons_per_atom": 1.6, "centre_eV": -13.56, "lower_mark_eV": -13.8, "upper_mark_eV": -8.1}, "Te 5p": {"electrons_per_atom": 4.0, "centre_eV": -5.98, "lower_mark_eV": -7.1, "upper_mark_eV": -2.0}}, "states_at_the_fermi_level_per_eV_per_atom": 0.24, "mean_states_per_eV_per_atom_in_ranges_from_the_fermi_level": {"−1.5 to 0 eV": 0.93, "−0.3 to 0 eV": 0.3, "0 to 0.3 eV": 0.21, "0 to 1.5 eV": 0.34}, "shares_at_the_fermi_level_percent": {"Rh 4d": 70, "Te 5p": 5, "Te 5s": 1, "the rest": 24}, "states_at_the_fermi_level_per_eV_per_atom_of_its_element": {"Rh 4d": 0.34, "Te 5s": 0.032, "Te 5p": 0.13}}, "structure": {"cell": {"a": 4.405, "b": 13.179, "c": 6.204}, "sites": [["Mg", "2a", 0, 0, 0], ["Mg", "4i", 0, 0.3327, 0], ["Mg", "4j", 0, 0.3262, 0.5], ["Rh", "4l", 0, 0.5, 0.2574], ["Rh", "8n", 0, 0.1627, 0.2525], ["Te", "2d", 0, 0, 0.5]], "relaxed_in": "r²SCAN", "starting_structure": "a guess, made by putting other elements into another crystal's structure, and relaxing or resizing it with learned potentials"}, "ground_state": {"method": "r²SCAN", "program": "our DFT code", "energy_above_hull_meV_per_atom": 0, "magnetic_order": "none"}, "notes_on_the_results": {"notes": ["Within 1.5 eV of the Fermi level the density of states, per eV and atom and averaged over about 0.1 eV, is highest (2.09) at the lower end of that range. Within 1.5 eV of the Fermi level it is lowest (0.18) at +0.30 eV."]}, "run_times": {"this_property": ["Our DFT code, r²SCAN single point with density of states (12 atoms, 486 k-points, 2,816-point k-mesh for the density of states): 39 s on 16 vCPUs (AMD EPYC)."]}}